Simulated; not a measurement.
{"series": "Local modes of N_P–H_i in zinc-blende GaP, by charge", "what_changes": "the charge", "about": "These values are gathered from the members' own records, and the series may have further members that aren't given here. A pair of members is compared in the methods that have both. The methods disagree on it if two put it in opposite orders, each by more than any stated margin, and it's otherwise too close to tell if one is within that margin. Signs are counted likewise. A percentage is null where the mean size is within the margin. Agreement between methods doesn't show that they're right.", "quantities": [{"quantity": "the harmonic wavenumber of the highest local vibrational mode of the defect's light atoms and their neighbours, in cm⁻¹", "methods_and_checks": ["Plane-wave PAW DFT in VASP, by finite displacements, in cells of 64 to 224 sites. Each method relaxes the defect itself, on one fixed lattice. A mode counts as local only outside the host's phonon bands, so a defect with none may still vibrate faster than one whose mode lies in a gap between them. Another method's value is for the mode that is highest in r²SCAN, though it may not be that method's own highest. It's r²SCAN's value times their ratio, which may be from a smaller cell or fewer k-points. A small v is a vacancy. For modes of H, r²SCAN passed a check against 43 measured lines, mostly stretches, in Si, Ge, III–V and II–VI compounds and oxides. Taking the anharmonic fundamental where one is given, it was 3.3% off on average and 12% at worst, and its changes between defects in one host were 15% off, with the right sign in all 61 that were over 3%. Ten of those stretches have only a harmonic value, which was 5% too high on average. With the same anharmonic shifts, HSE06 was about 4% off (mostly too high), PBEsol 6% (mostly too low) and RPBE 3%."], "members": [{"member": "-1", "note": "In r²SCAN it lies 234% above the host's phonon bands. The light atom with the largest share is H (99%), which is nearest to Ga at 1.77 Å and Ga at 1.77 Å.", "r²SCAN": 1329.0, "HSE06": 1301.0, "PBEsol": 1251.0, "RPBE": 1258.0}, {"member": "0", "note": "In r²SCAN it lies 614% above the host's phonon bands. The light atom with the largest share is H (93%), which is nearest to N at 1.05 Å.", "r²SCAN": 2841.0, "HSE06": 2970.0, "PBEsol": 2789.0, "RPBE": 2823.0}, {"member": "+1", "note": "In r²SCAN it lies 737% above the host's phonon bands. The light atom with the largest share is H (94%), which is nearest to N at 1.03 Å.", "r²SCAN": 3327.0, "HSE06": 3401.0, "PBEsol": 3216.0, "RPBE": 3272.0}], "agreement": {"margin": 10.0, "all methods": {"on_each_member's_sign": {"agree": 3, "disagree": 0}, "on_each_pair's_order": {"agree": 3, "disagree": 0}}, "HSE06 against r²SCAN": {"on_each_member's_sign": {"agree": 3, "disagree": 0}, "on_each_pair's_order": {"agree": 3, "disagree": 0}, "mean_difference": 58.3, "mean_absolute_difference_as_percent_of_the_mean_size": 3.1, "mean_absolute_difference_in_changes_between_members_as_percent_of_their_mean_size": 7.9}, "PBEsol against r²SCAN": {"on_each_member's_sign": {"agree": 3, "disagree": 0}, "on_each_pair's_order": {"agree": 3, "disagree": 0}, "mean_difference": -80.3, "mean_absolute_difference_as_percent_of_the_mean_size": 3.2, "mean_absolute_difference_in_changes_between_members_as_percent_of_their_mean_size": 3.0}, "RPBE against r²SCAN": {"on_each_member's_sign": {"agree": 3, "disagree": 0}, "on_each_pair's_order": {"agree": 3, "disagree": 0}, "mean_difference": -48.0, "mean_absolute_difference_as_percent_of_the_mean_size": 1.9, "mean_absolute_difference_in_changes_between_members_as_percent_of_their_mean_size": 2.7}}}]}